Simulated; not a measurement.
{"material": "P6₃/mmc Ti₂AlN(0001) on P6₃/mmc MoS₂(0001)", "family": "metals on semiconductors and insulators", "design": {"substrate": "MoS2", "film": "Ti2AlN", "fit": 1}, "method": "One abrupt interface between two stoichiometric slabs in vacuum, at 0 K, with the film strained to the substrate. Indices are on the axes of each space group's standard setting. Each crystal was relaxed beforehand in r²SCAN+rVV10 in VASP. The learned potential PET-MAD ranked its faces and endings, and with D3 chose the arrangement, and but for magnetic metals and some other magnets set the film's thinning and inner displacements and each slab's far face, which DFT holds as they are. r²SCAN+rVV10 in our DFT code (PAW, 480 eV, dipole correction) relaxed up to 6 Å on each side of the interface, and the same atoms of each slab alone, for up to three pairs of endings. The values are those of the pair with the highest work of separation less the cost of its two cuts, which is the potential's less what the bare slabs gain in DFT. Band edges are those of the unstrained bulk crystals in HSE06, plus any spin–orbit shift from r²SCAN in VASP, lined up by the atoms' potentials in each slab's middle, and followed to the interface along any field there.", "check_against_measurements": {"summary": "The barriers were compared with published measurements on 249 pairs, whatever face was measured and with a pair's two barriers related by its measured gap, and were 0.45 eV off for electrons and 0.53 for holes (root mean square), with the largest misses on wide gaps. Their differences between two substrates under one metal beat predicting none, though for electrons only narrowly without the gaps of over 5 eV, but those between two metals on one substrate didn't: they were 0.44 eV off against 0.38, though 70% of those measured at 0.2 eV or more had the right sign. The works were compared with those of 62 pairs, mostly from liquid drops on ceramics or glass and then raised by 28% (the median by which the solid metals' calculated surface energies exceed their liquids' measured surface tensions), and were 0.76 J/m² too high on average, most of all on nitrides, SiC and diamond, and their differences were worse than predicting none (1.04 against 0.54 J/m²). The dipole is unchecked. Where two metals' barriers were calculated to differ by 0.65 eV or more, the measured difference was typically a third of that, so a ranking of metals is the calculation's, and may not hold in real contacts. The 25 electron barriers that were calculated at 0.6 eV or less, with 1.5 eV or more for holes, were 0.5 eV too low on average. About a fifth of the library was added after this comparison: most of its magnets, ordered alloys and semimetals, every crystal of over 24 atoms, and those with Pr, Nd or a noble gas. Eleven electron barriers with those metals, seven of them Cr's, were then 0.77 eV off, or 0.43 without Cr on BN, which was 2.2 eV too low. Three more were stopped unfinished.", "properties": {"electron barrier": {"bar": "missed, with an error in a change of substrate of 0.63 eV, against a bar of 0.40 and 1.31 for predicting no change", "least_change_taken_as_resolved": "0.65 eV"}, "hole barrier": {"bar": "missed, with an error in a change of substrate of 0.80 eV, against a bar of 0.40 and 1.71 for predicting no change", "least_change_taken_as_resolved": "0.8 eV"}}, "failed": {"a barrier's change between two metals on one substrate": "an error of 0.44 eV, against a bar of 0.40 and 0.38 for predicting no change", "work of separation": "an error in a change of 1.04 J/m², against a bar of 0.45 and 0.54 for predicting no change"}}, "known_limit": "Against measurements of liquid metals on crystals with a gap, this method's works of separation did worse than predicting no change. They are those of ideal, clean faces, and can be many times the measured ones, above all on diamond, SiC and nitrides.", "warnings": ["Nothing tests how far the two crystals would react in time, or whether this interface could be grown. Other faces, endings or oxygen contents can give very different values."], "substrate": {"formula": "MoS2", "space_group": "P6_3/mmc", "lattice_lengths_A": [3.175, 3.175, 12.402], "face": "(0001)", "cells_in_the_ending": 1, "outer_planes_before_relaxing": "S, Mo at 1.6 Å", "on_the_relaxed_bare_face": "each element's outermost atom lies at a depth of 0.0 Å for S and 1.6 Å for Mo", "hse06_gap_eV": 1.45, "r2scan_rvv10_gap_without_spin_orbit_coupling_eV": 1.01, "spin_orbit_coupling_included": true, "bare_ionisation_energy_eV": 5.73, "bare_electron_affinity_eV": 4.29}, "film": {"formula": "Ti2AlN", "space_group": "P6_3/mmc", "lattice_lengths_A": [2.975, 2.975, 13.605], "face": "(0001)", "cells_in_the_ending": 1, "outer_planes_before_relaxing": "Ti, N at 1.2 Å, Ti at 2.3 Å", "on_the_relaxed_bare_face": "each element's outermost atom lies at a depth of 0.0 Å for Ti, 1.1 Å for N and 4.5 Å for Al", "note": "The lattice lengths are the unstrained crystal's, and the bare levels the strained film's.", "bare_work_function_eV": 4.91}, "fit": "13 cells of Ti₂AlN(0001) on 12 of MoS₂(0001), with [2-750] along [1-100], in 104.7 Å² and 248 atoms; the film is strained by +2.5% and +2.5% in the plane and −1.2% along its normal", "values": {"electron_barrier_eV": 0.77, "hole_barrier_eV": 0.68, "work_of_separation_J_per_m2": 2.05, "shortest_distance_across_A": 2.38, "interface_dipole_eV": -0.14}, "standard_errors": {}, "definitions": {"electron_barrier_eV": "The substrate's conduction edge less the Fermi level.", "hole_barrier_eV": "The Fermi level less the substrate's valence edge.", "work_of_separation_J_per_m2": "The energy to part the interface into two relaxed slabs, with the film still strained.", "shortest_distance_across_A": "The shortest distance between an atom of the substrate and one of the film.", "interface_dipole_eV": "How far joining raises the film's levels against the substrate's, from where a common vacuum level puts them."}, "search": ["the learned potential PET-MAD, with D3's dispersion, relaxed 32 placings of 2 pairs of endings, and has a work of separation of 2.62 J/m² for this one", "MoS₂ ends, before relaxing and in one cell of its face, in S, Mo at 1.6 Å", "Ti₂AlN ends, before relaxing and in one cell of its face, in Ti, N at 1.2 Å, Ti at 2.3 Å"], "other_endings": [], "bonding": "shortest distance across 2.38 Å (Ti–S, the film's atom first); contacts within 1.17 times their covalent radii and 0.7 Å of both atoms' shortest: Ti–S 25.8 per nm² at 2.38–3.05 Å", "structure": {"cell_A": [[0.0, 10.998, 0.0], [-9.524, -5.499, 0.0], [0.0, 0.0, 48.0]], "symbols": "S Mo S S Mo S S Mo S S Mo S S Mo S S Mo S S Mo S S Mo S S Mo S S Mo S S Mo S S Mo S S Mo S S Mo S S Mo S S Mo S S Mo S S Mo S S Mo S S Mo S S Mo S S Mo S S Mo S S Mo S S Mo S S Mo S S Mo S S Mo S S Mo S S Mo S S Mo S S Mo S S Mo S S Mo S S Mo S S Mo S S Mo S S Mo S S Mo S S Mo S S Mo S S Mo S S Mo S S Mo S S Mo S S Mo S S Mo S S Mo S Al Ti N Ti Al Ti N Ti Al Ti N Ti Al Ti N Ti Al Ti N Ti Al Ti N Ti Al Ti N Ti Al Ti N Ti Al Ti N Ti Al Ti N Ti Al Ti N Ti Al Ti N Ti Al Ti N Ti Al Ti N Ti Al Ti N Ti Al Ti N Ti Al Ti N Ti Al Ti N Ti Al Ti N Ti Al Ti N Ti Al Ti N Ti Al Ti N Ti Al Ti N Ti Al Ti N Ti Al Ti N Ti Al Ti N Ti", "substrate_atoms": 144, "positions_from_the_learned_potential_A": [[-6.35, -1.83, 6.6], [-7.94, -0.92, 8.15], [-6.35, -1.83, 9.71], [-7.94, -0.92, 12.76], [-6.35, -1.83, 14.32], [-7.94, -0.92, 15.87], [-6.35, -1.83, 18.96], [-7.94, -0.92, 20.52], [-6.35, -1.83, 22.07], [-7.91, -0.98, 25.05], [-6.33, -1.8, 26.66], [-7.91, -0.79, 28.22], [-3.18, -1.83, 6.6], [-4.76, -0.92, 8.15], [-3.18, -1.83, 9.71], [-4.76, -0.92, 12.76], [-3.17, -1.83, 14.32], [-4.76, -0.92, 15.87], [-3.17, -1.83, 18.96], [-4.76, -0.92, 20.52], [-3.17, -1.83, 22.07], [-4.73, -0.95, 25.13], [-3.14, 9.13, 26.66], [-4.56, -0.86, 28.44], [-4.76, 0.92, 6.6], [-6.35, 1.83, 8.15], [-4.76, 0.92, 9.71], [-6.35, 1.83, 12.76], [-4.76, 0.92, 14.32], [-6.35, 1.83, 15.87], [-4.76, 0.92, 18.96], [-6.35, 1.83, 20.52], [-4.76, 0.92, 22.07], [-6.3, 1.8, 24.98], [-4.74, 0.92, 26.59], [-6.37, 1.84, 28.08], [-6.35, 3.67, 6.6], [-7.94, 4.58, 8.15], [-6.35, 3.67, 9.71], [-7.94, 4.58, 12.76], [-6.35, 3.67, 14.32], [-7.94, 4.58, 15.87], [-6.35, 3.67, 18.96], [-7.94, 4.58, 20.52], [-6.35, 3.67, 22.07], [-7.93, 4.63, 24.98], [-6.34, 3.65, 26.5], [-7.93, 4.55, 28.08], [-1.59, 0.92, 6.6], [-3.18, 1.83, 8.15], [-1.59, 0.92, 9.71], [-3.17, 1.83, 12.76], [-1.59, 0.92, 14.32], [-3.17, 1.83, 15.87], [-1.59, 0.92, 18.96], [-3.17, 1.83, 20.52], [-1.59, 0.92, 22.07], [-3.17, 1.86, 25.08], [-1.63, 0.89, 26.61], [-3.17, 1.93, 28.35], [-3.18, 3.67, 6.6], [-4.76, 4.58, 8.15], [-3.18, 3.67, 9.71], [-4.76, 4.58, 12.76], [-3.17, 3.67, 14.32], [-4.76, 4.58, 15.87], [-3.17, 3.67, 18.96], [-4.76, 4.58, 20.52], [-3.17, 3.67, 22.07], [-4.72, 4.64, 25.05], [-3.17, 3.71, 26.6], [-4.88, 4.53, 28.22], [-4.76, 6.42, 6.6], [-6.35, -3.67, 8.15], [-4.76, 6.42, 9.71], [-6.35, 7.33, 12.76], [-4.76, 6.42, 14.32], [-6.35, 7.33, 15.87], [-4.76, 6.42, 18.96], [-6.35, 7.33, 20.52], [-4.76, 6.42, 22.07], [-6.34, -3.63, 25.12], [-4.81, 6.41, 26.66], [-6.49, -3.53, 28.44], [-7.94, -4.58, 6.6], [-0.0, 1.83, 8.15], [-7.94, -4.58, 9.71], [-0.0, 1.83, 12.76], [-7.94, -4.58, 14.32], [-0.0, 1.83, 15.87], [-7.94, -4.58, 18.96], [-0.0, 1.83, 20.52], [-7.94, -4.58, 22.07], [-0.03, 1.81, 25.08], [-7.95, -4.58, 26.59], [-0.07, 1.79, 28.33], [-0.0, 3.67, 6.6], [-1.59, 4.58, 8.15], [-0.0, 3.67, 9.71], [-1.59, 4.58, 12.76], [-0.0, 3.67, 14.32], [-1.59, 4.58, 15.87], [-0.0, 3.67, 18.96], [-1.59, 4.58, 20.52], [-0.0, 3.67, 22.07], [-1.56, 4.56, 25.07], [-9.49, -1.86, 26.6], [-1.51, 4.54, 28.33], [-1.59, 6.42, 6.6], [-3.18, 7.33, 8.15], [-1.59, 6.42, 9.71], [-3.17, 7.33, 12.76], [-1.59, 6.42, 14.32], [-3.17, 7.33, 15.87], [-1.59, 6.42, 18.96], [-3.17, 7.33, 20.52], [-1.59, 6.42, 22.07], [-3.21, 7.32, 25.13], [-1.58, 6.39, 26.58], [-3.22, 7.13, 28.44], [-7.94, 0.92, 6.6], [-0.0, 7.33, 8.15], [-7.94, 0.92, 9.71], [-0.0, 7.33, 12.76], [-7.94, 0.92, 14.32], [-0.0, 7.33, 15.87], [-7.94, 0.92, 18.96], [-0.0, 7.33, 20.52], [-7.94, 0.92, 22.07], [-0.05, 7.3, 24.97], [-7.95, 0.91, 26.5], [-9.5, 1.85, 28.08], [-0.0, 9.17, 6.6], [-1.59, -0.92, 8.15], [-0.0, 9.17, 9.71], [-1.59, 10.08, 12.76], [-0.0, 9.16, 14.32], [-1.59, 10.08, 15.87], [-0.0, 9.16, 18.96], [-1.59, 10.08, 20.52], [-0.0, 9.16, 22.07], [-1.66, -0.91, 25.04], [-9.52, 3.67, 26.5], [-1.49, 10.0, 28.22], [-2.79, 4.0, 41.4], [-4.51, 3.58, 39.19], [-4.02, 5.27, 38.05], [-2.8, 4.0, 36.92], [-4.51, 3.58, 34.73], [-2.79, 4.01, 32.54], [-3.99, 5.27, 31.39], [-4.48, 3.54, 30.33], [-4.99, 1.89, 41.4], [-6.71, 1.47, 39.19], [-6.22, 3.16, 38.05], [-5.0, 1.89, 36.92], [-6.71, 1.46, 34.73], [-4.99, 1.88, 32.56], [-6.2, 3.17, 31.44], [-6.71, 1.5, 30.37], [-2.06, 1.04, 41.4], [-3.78, 0.62, 39.19], [-3.29, 2.31, 38.05], [-2.07, 1.04, 36.92], [-3.77, 0.62, 34.73], [-2.07, 1.05, 32.54], [-3.26, 2.31, 31.44], [-3.83, 0.62, 30.3], [-7.19, -0.22, 41.4], [-8.9, -0.65, 39.19], [-8.42, 1.04, 38.05], [-7.2, -0.23, 36.92], [-8.9, -0.65, 34.73], [-7.19, -0.26, 32.53], [-8.41, 1.02, 31.44], [-8.94, -0.65, 30.34], [-4.26, -1.07, 41.4], [-5.97, -1.5, 39.19], [-5.49, 0.2, 38.05], [-4.26, -1.07, 36.92], [-5.97, -1.5, 34.73], [-4.28, -1.09, 32.49], [-5.51, 0.18, 31.4], [-6.06, -1.56, 30.16], [-1.33, 9.08, 41.4], [-3.04, 8.66, 39.19], [-2.55, -0.65, 38.05], [-1.33, 9.08, 36.92], [-3.04, 8.65, 34.73], [-1.36, 9.09, 32.53], [-2.57, -0.61, 31.4], [-3.06, 8.76, 30.16], [-9.39, -2.34, 41.4], [-1.58, 2.73, 39.19], [-1.09, 4.43, 38.05], [-9.39, -2.34, 36.92], [-1.58, 2.73, 34.73], [-9.39, -2.35, 32.54], [-1.1, 4.41, 31.44], [-1.58, 2.74, 30.22], [-6.46, -3.19, 41.4], [-8.17, -3.61, 39.19], [-7.68, -1.92, 38.05], [-6.46, -3.19, 36.92], [-8.17, -3.61, 34.73], [-6.44, -3.2, 32.49], [-7.71, -1.94, 31.39], [-8.15, -3.66, 30.3], [-3.53, 6.97, 41.4], [-5.24, 6.54, 39.19], [-4.75, 8.23, 38.05], [-3.53, 6.96, 36.92], [-5.24, 6.54, 34.73], [-3.54, 6.99, 32.49], [-4.75, 8.24, 31.32], [-5.14, 6.51, 30.16], [-0.6, 6.12, 41.4], [-2.31, 5.7, 39.19], [-1.82, 7.39, 38.05], [-0.6, 6.12, 36.92], [-2.31, 5.69, 34.73], [-0.61, 6.12, 32.56], [-1.83, 7.42, 31.4], [-2.28, 5.74, 30.3], [-8.66, 5.7, 41.4], [-0.84, -0.23, 39.19], [-0.36, 1.47, 38.05], [-8.66, 5.7, 36.92], [-0.84, -0.23, 34.73], [-8.65, 5.7, 32.56], [-0.37, 1.49, 31.44], [-0.83, -0.19, 30.34], [-5.72, 4.85, 41.4], [-7.44, 4.43, 39.19], [-6.95, 6.12, 38.05], [-5.73, 4.85, 36.92], [-7.44, 4.42, 34.73], [-5.7, 4.87, 32.53], [-6.92, 6.11, 31.39], [-7.47, 4.41, 30.37], [-7.92, 2.74, 41.4], [-0.11, 7.81, 39.19], [-9.15, 4.0, 38.05], [-7.93, 2.73, 36.92], [-0.11, 7.81, 34.73], [-7.93, 2.74, 32.57], [-9.17, 4.01, 31.44], [-0.09, 7.8, 30.38]], "relaxed_positions_A": [[-6.35, -1.83, 6.6], [-7.94, -0.92, 8.15], [-6.35, -1.83, 9.71], [-7.94, -0.92, 12.76], [-6.35, -1.83, 14.32], [-7.94, -0.92, 15.87], [-6.35, -1.83, 18.96], [-7.94, -0.92, 20.52], [-6.35, -1.83, 22.07], [-7.89, -0.99, 25.09], [-6.33, -1.79, 26.74], [-7.94, -0.79, 28.26], [-3.18, -1.83, 6.6], [-4.76, -0.92, 8.15], [-3.18, -1.83, 9.71], [-4.76, -0.92, 12.76], [-3.17, -1.83, 14.32], [-4.76, -0.92, 15.87], [-3.17, -1.83, 18.96], [-4.76, -0.92, 20.52], [-3.17, -1.83, 22.07], [-4.73, -0.97, 25.2], [-3.14, 9.11, 26.74], [-4.56, -0.85, 28.49], [-4.76, 0.92, 6.6], [-6.35, 1.83, 8.15], [-4.76, 0.92, 9.71], [-6.35, 1.83, 12.76], [-4.76, 0.92, 14.32], [-6.35, 1.83, 15.87], [-4.76, 0.92, 18.96], [-6.35, 1.83, 20.52], [-4.76, 0.92, 22.07], [-6.31, 1.79, 25.0], [-4.74, 0.93, 26.62], [-6.38, 1.84, 28.11], [-6.35, 3.67, 6.6], [-7.94, 4.58, 8.15], [-6.35, 3.67, 9.71], [-7.94, 4.58, 12.76], [-6.35, 3.67, 14.32], [-7.94, 4.58, 15.87], [-6.35, 3.67, 18.96], [-7.94, 4.58, 20.52], [-6.35, 3.67, 22.07], [-7.93, 4.64, 25.01], [-6.35, 3.64, 26.54], [-7.94, 4.54, 28.12], [-1.59, 0.92, 6.6], [-3.18, 1.83, 8.15], [-1.59, 0.92, 9.71], [-3.17, 1.83, 12.76], [-1.59, 0.92, 14.32], [-3.17, 1.83, 15.87], [-1.59, 0.92, 18.96], [-3.17, 1.83, 20.52], [-1.59, 0.92, 22.07], [-3.18, 1.85, 25.07], [-1.62, 0.91, 26.61], [-3.16, 1.89, 28.3], [-3.18, 3.67, 6.6], [-4.76, 4.58, 8.15], [-3.18, 3.67, 9.71], [-4.76, 4.58, 12.76], [-3.17, 3.67, 14.32], [-4.76, 4.58, 15.87], [-3.17, 3.67, 18.96], [-4.76, 4.58, 20.52], [-3.17, 3.67, 22.07], [-4.73, 4.66, 25.1], [-3.17, 3.68, 26.61], [-4.87, 4.5, 28.26], [-4.76, 6.42, 6.6], [-6.35, -3.67, 8.15], [-4.76, 6.42, 9.71], [-6.35, 7.33, 12.76], [-4.76, 6.42, 14.32], [-6.35, 7.33, 15.87], [-4.76, 6.42, 18.96], [-6.35, 7.33, 20.52], [-4.76, 6.42, 22.07], [-6.34, -3.62, 25.19], [-4.83, 6.41, 26.74], [-6.51, -3.54, 28.49], [-7.94, -4.58, 6.6], [-0.0, 1.83, 8.15], [-7.94, -4.58, 9.71], [0.0, 1.83, 12.76], [-7.94, -4.58, 14.32], [0.0, 1.83, 15.87], [-7.94, -4.58, 18.96], [0.0, 1.83, 20.52], [-7.94, -4.58, 22.07], [-0.02, 1.82, 25.08], [-7.97, -4.57, 26.63], [-0.08, 1.82, 28.32], [-0.0, 3.67, 6.6], [-1.59, 4.58, 8.15], [-0.0, 3.67, 9.71], [-1.59, 4.58, 12.76], [0.0, 3.67, 14.32], [-1.59, 4.58, 15.87], [0.0, 3.67, 18.96], [-1.59, 4.58, 20.52], [0.0, 3.67, 22.07], [-1.57, 4.56, 25.08], [-9.51, -1.86, 26.62], [-1.56, 4.52, 28.3], [-1.59, 6.42, 6.6], [-3.18, 7.33, 8.15], [-1.59, 6.42, 9.71], [-3.17, 7.33, 12.76], [-1.59, 6.42, 14.32], [-3.17, 7.33, 15.87], [-1.59, 6.42, 18.96], [-3.17, 7.33, 20.52], [-1.59, 6.42, 22.07], [-3.23, 7.31, 25.2], [-1.59, 6.37, 26.63], [-3.21, 7.12, 28.49], [-7.94, 0.92, 6.6], [-0.0, 7.33, 8.15], [-7.94, 0.92, 9.71], [0.0, 7.33, 12.76], [-7.94, 0.92, 14.32], [0.0, 7.33, 15.87], [-7.94, 0.92, 18.96], [0.0, 7.33, 20.52], [-7.94, 0.92, 22.07], [-0.06, 7.3, 25.01], [-7.95, 0.92, 26.53], [-9.49, 1.84, 28.12], [-0.0, 9.17, 6.6], [-1.59, -0.92, 8.15], [-0.0, 9.17, 9.71], [-1.59, 10.08, 12.76], [0.0, 9.16, 14.32], [-1.59, 10.08, 15.87], [0.0, 9.16, 18.96], [-1.59, 10.08, 20.52], [0.0, 9.16, 22.07], [-1.67, -0.93, 25.09], [-9.51, 3.67, 26.53], [-1.47, 10.02, 28.25], [-2.8, 4.01, 41.5], [-4.51, 3.58, 39.29], [-4.02, 5.28, 38.15], [-2.8, 4.01, 37.02], [-4.51, 3.58, 34.83], [-2.78, 4.02, 32.62], [-3.98, 5.28, 31.48], [-4.48, 3.58, 30.42], [-4.99, 1.89, 41.5], [-6.71, 1.47, 39.29], [-6.22, 3.16, 38.15], [-5.0, 1.89, 37.02], [-6.71, 1.47, 34.83], [-4.98, 1.89, 32.65], [-6.2, 3.17, 31.51], [-6.71, 1.49, 30.45], [-2.06, 1.05, 41.5], [-3.78, 0.62, 39.29], [-3.29, 2.32, 38.15], [-2.07, 1.05, 37.02], [-3.78, 0.62, 34.83], [-2.08, 1.05, 32.63], [-3.27, 2.33, 31.5], [-3.83, 0.63, 30.36], [-7.19, -0.22, 41.5], [-8.9, -0.65, 39.29], [-8.42, 1.05, 38.15], [-7.2, -0.22, 37.02], [-8.9, -0.65, 34.83], [-7.18, -0.26, 32.63], [-8.41, 1.02, 31.52], [-8.91, -0.67, 30.42], [-4.26, -1.07, 41.5], [-5.97, -1.49, 39.29], [-5.49, 0.2, 38.15], [-4.27, -1.07, 37.02], [-5.97, -1.49, 34.83], [-4.28, -1.09, 32.57], [-5.51, 0.19, 31.48], [-6.06, -1.56, 30.2], [-1.33, 9.08, 41.5], [-3.04, 8.66, 39.29], [-2.56, -0.64, 38.15], [-1.34, 9.08, 37.02], [-3.04, 8.66, 34.83], [-1.36, 9.09, 32.62], [-2.57, -0.62, 31.48], [-3.06, 8.77, 30.21], [-9.39, -2.34, 41.5], [-1.58, 2.74, 39.29], [-1.09, 4.43, 38.15], [-9.39, -2.34, 37.02], [-1.58, 2.74, 34.83], [-9.39, -2.36, 32.63], [-1.08, 4.41, 31.5], [-1.58, 2.73, 30.33], [-6.46, -3.18, 41.5], [-8.17, -3.61, 39.29], [-7.68, -1.91, 38.15], [-6.46, -3.18, 37.02], [-8.17, -3.61, 34.83], [-6.43, -3.19, 32.57], [-7.7, -1.95, 31.48], [-8.14, -3.66, 30.35], [-3.53, 6.97, 41.5], [-5.24, 6.54, 39.29], [-4.75, 8.24, 38.15], [-3.53, 6.97, 37.02], [-5.24, 6.54, 34.83], [-3.54, 6.99, 32.57], [-4.75, 8.24, 31.39], [-5.14, 6.51, 30.2], [-0.6, 6.12, 41.5], [-2.31, 5.7, 39.29], [-1.82, 7.39, 38.15], [-0.6, 6.12, 37.02], [-2.31, 5.7, 34.83], [-0.61, 6.11, 32.64], [-1.82, 7.42, 31.48], [-2.27, 5.74, 30.35], [-8.66, 5.7, 41.5], [-0.85, -0.22, 39.29], [-0.36, 1.47, 38.15], [-8.66, 5.7, 37.02], [-0.85, -0.22, 34.83], [-8.66, 5.71, 32.64], [-0.37, 1.47, 31.5], [-0.86, -0.2, 30.42], [-5.73, 4.85, 41.5], [-7.44, 4.43, 39.29], [-6.95, 6.12, 38.15], [-5.73, 4.85, 37.02], [-7.44, 4.43, 34.83], [-5.7, 4.88, 32.62], [-6.92, 6.11, 31.48], [-7.45, 4.41, 30.45], [-7.92, 2.74, 41.5], [-0.11, 7.81, 39.29], [-9.15, 4.01, 38.15], [-7.93, 2.74, 37.02], [-0.11, 7.81, 34.83], [-7.92, 2.74, 32.67], [-9.17, 4.01, 31.51], [-0.08, 7.81, 30.45]], "largest_force_eV_per_A": 0.071}, "run_times": ["structure search with the learned potential PET-MAD and D3 (248 atoms): 432 s on 16 vCPUs (AMD EPYC).", "r²SCAN+rVV10 potentials and edges of a bulk crystal in our DFT code (6 atoms): 5 s on 16 vCPUs (Intel Xeon).", "HSE06 band edges of a bulk crystal in our DFT code (6 atoms): 6 s on 16 vCPUs (AMD EPYC).", "r²SCAN+rVV10 relaxation of a slab in our DFT code, 3 runs (104 to 248 atoms): 50 to 505 s each on 16 vCPUs (AMD EPYC).", "r²SCAN+rVV10 single point of a slab in our DFT code (248 atoms): 317 s on 60 vCPUs (AMD EPYC).", "r²SCAN+rVV10 single point of a slab in our DFT code, 2 runs (104 to 144 atoms): 172 to 203 s each on 16 vCPUs (AMD EPYC)."]}